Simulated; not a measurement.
{"film": "amorphous Ga–Zn oxide (Ga:Zn = 2:1)", "defect": "an oxygen vacancy", "series": "Oxygen vacancies in amorphous Ga–Zn oxide (Ga:Zn = 2:1), from site to site", "method": "Plane-wave PAW DFT in our DFT code, at the one k-point (¼, ¼, ¼) and at the film's own fixed lattice. r²SCAN found the structures, with the middle of a smooth cutoff at 330 eV in the searches and then at 540 eV. HSE06, DD-PBE0 and HISS are single points at those structures, at 510 eV. DD-PBE0 has 1/ε∞ = 0.313 of exact exchange, by the film's calculated ε∞, and HISS is a double range-separated hybrid. An even number of electrons was relaxed without spin, and then tested for a lower magnetic state in r²SCAN, but in the hybrids only at saddles with a narrow gap. \"HSE06, relaxed\" is no single point, but has each structure converged again in HSE06. At each charge DFT relaxed starting structures about the site, and for a full shell that stayed there a learned potential proposed more. The lowest form at the site was taken, which needn't be the lowest in the cell. Where hops were searched, it then settled, step by step, into any lower minimum that it reaches with its electrons kept, either over less than 0.2 eV or, if that minimum is no hop away, by a way no higher than its lowest hop. Values are for the settled form unless they say otherwise. A vacancy lies at that O site of the perfect film which is left over when all O are matched to those by the least movement, so it can move while trapped electrons stay on some of the same metals. An ionised one often settles at another site, and its main level then includes that move. Annealing, which wasn't done, would let an ionised one find lower sites and the glass close up further about it, and so raise its levels. A hop moves an O or H by over 1.5 Å to another site, or changes what an H is bonded to. It keeps any trapped electrons at every minimum and saddle on its way, and in r²SCAN has a barrier back of at least 0.15 eV. Its barrier is r²SCAN's highest saddle over the start, with no zero-point energy or correction for images. Where it has several, those within 0.1 eV of that one were tested too, and some lower ones, as where its prefactor is large. Its rate adds the waiting time over any of them that lengthens the wait by a quarter or more in some method. An untested one may still be the slowest. A rate is along that one way, and counts no time in any minimum but the start. A hop's end may fall further. A single hop may be undone, so these aren't the activation energies of diffusion. Climbing-image nudged elastic bands (NEBs) ran towards the likeliest neighbouring minima. A saddle was sought at each hump, and any that converged was relaxed down both sides, until saddles, or NEBs with no hump, joined the two ends, or a few rounds had run. The lowest hops found are given, with each sort of end in turn. Rates are from harmonic transition-state theory with quantum modes and no thermal expansion, times Skodje and Truhlar's tunnelling factor for a parabolic barrier. A prefactor is one saddle's rate divided by exp(−barrier/kT), so it includes the zero-point energy, which the barrier leaves out. Every method's rate has r²SCAN's prefactor, in which any other mode within 15 cm⁻¹ of zero counts as 15. The modes are the whole cell's, at the lower cutoff. Structures and charges are r²SCAN's. In, Ga and Zn count as bonded to O within 2.65, 2.35 and 2.5 Å, and to H within 2.45, 2.2 and 2.25. A bond to O is broken or made if it passes that by 0.15 Å on both sides. Coordinates are in Å from the O, the vacant site, the H or the middle of two H.", "film's_making": "The film is modelled by 8 cubic, periodic and stoichiometric cells of 168 atoms, with no surface and no hydrogen of their own. A learned potential cooled each from a melt, at 10 K/ps from 1,900 to 700 K, at no pressure. r²SCAN relaxed the cells to zero pressure, though a cube keeps a shear stress of about 1 GPa, and aged them: it put a vacancy (neutral, and +2) or a proton at each O, or a hydride beside each metal atom, relaxed, undid that and relaxed again, and kept any form that was over 0.04 eV lower with no O–O or metal–metal bond. A wider search can still find lower ones. A sputtered or ALD film isn't made so, and its structure may differ.", "known_errors": "At 34 sites r²SCAN's search was repeated with twice the effort and another seed. Of their 50 lowest barriers, 37 stayed within 0.05 eV. The rest moved by a median of 24%, and three several-fold, mostly as the defect began in another form. At the full cutoff and with opposite finite differences, 12 hops' r²SCAN prefactors moved by 0.08 of a decade (root mean square; 20%), but the harmonic approximation itself wasn't tested. Converged again in cells eight times as large, in r²SCAN at the lower cutoff, 61 barriers moved by 0.10 eV (root mean square; 12% of their mean), and most where the defect rearranges the film widely. Nine more had saddles whose filled level lay over r²SCAN's conduction edge or within 0.3 eV of it, and at least four of those ionised. Even with their electrons kept at the defect, the nine fell by 25% on average (17% in HSE06 at those structures), and two by over 75%. At the same structures, 31 r²SCAN barriers differed in VASP by 0.05 eV (root mean square; 6%). Against the RPA at the same structures, 36 barriers of defects with H were on average 12% lower in r²SCAN, and 7 to 8% in HSE06 and DD-PBE0, while HISS's scattered by 12%. For 24 of bare vacancies, the root mean square difference was 5% in HSE06 and DD-PBE0, 10% in r²SCAN and 14% in HISS. ", "lab_check": "We found no measured barrier or rate that is known to be this defect's, so these values are unchecked. Models of films' anneals and transistors' drift that were built on like calculations have missed their tests against measurements.", "cell": {"atoms": "Ga48 Zn24 O96", "side_Å": 12.84, "film's_density_g/cm³": 5.08}, "site": "cell 6, site 108 (Ga2Zn), an O that was chosen at random, apart from its cell's others", "charges": [{"charge": "+2", "start": {"vacant_O_site_in_the_perfect_film": {"its_metals_(and_how_many_O_each_has)": "Ga at 1.83 Å (4 O), Zn at 1.93 Å (4 O), Ga at 2.10 Å (5 O)", "Bader_charge_e": -1.3, "electron's_potential_energy_over_the_mean_at_O_eV": 0.52}}, "search": "9 relaxations at neighbouring places, 12 NEBs and 14 saddles", "hops": [{"hop": "the vacancy moves", "saddles_on_the_way": 1, "film's_change": {"furthest_move": "Ga by 1.68 Å", "move_over_0.5_Å": "4 Ga, 8 O and 1 Zn", "bonds_broken": "1 Ga–O and 2 Zn–O", "bonds_made": "5 Ga–O and 1 Zn–O"}, "saddle": {"its_unstable_mode_moves_most": "Ga", "moving_O's_metals": "Ga at 1.81 Å (4 O), Ga at 1.88 Å (5 O)", "atoms_within_3.5_Å_of_the_moving_O_xyz": "O 0.00 0.00 0.00; Ga -1.12 0.13 1.42; Ga 0.61 -1.75 -0.31; O 2.55 -0.94 0.58; Ga 0.77 2.59 -0.70; O -0.76 -2.30 -1.61; Zn -0.76 0.84 -2.73; O 0.83 -0.32 -2.84; O -2.68 1.05 0.81; O -1.82 -1.43 2.04; O -0.56 1.08 2.90; O 2.30 1.86 -1.36; O 0.51 -2.99 1.20; O -0.67 2.65 -1.81; Zn 1.93 -1.65 2.25", "imaginary_wavenumber_cm⁻¹": 66}, "end": {"metals_about_the_emptied_site": "Ga3"}, "end_over_the_start_eV": {"r²SCAN": 0.86, "HSE06": 0.93, "DD-PBE0": 1.12, "HISS": 1.43, "HSE06, relaxed": 0.94}, "barrier_eV": {"r²SCAN": 1.12, "HSE06": 1.18, "DD-PBE0": 1.35, "HISS": 1.62, "HSE06, relaxed": 1.18}, "barrier's_range_across_methods": {"eV": 0.49, "percent_of_their_mean": 38}, "zero-point_change_eV": -0.13, "rates": {"100 °C": {"prefactor_THz": 40.0, "log10_of_the_rate_per_second": {"r²SCAN": -1.5, "HSE06": -2.3, "DD-PBE0": -4.6, "HISS": -8.2, "HSE06, relaxed": -2.4}, "range_in_decades": 6.7}, "250 °C": {"prefactor_THz": 20.0, "log10_of_the_rate_per_second": {"r²SCAN": 2.5, "HSE06": 2.0, "DD-PBE0": 0.3, "HISS": -2.3, "HSE06, relaxed": 1.9}, "range_in_decades": 4.8}, "400 °C": {"prefactor_THz": 15.0, "log10_of_the_rate_per_second": {"r²SCAN": 4.8, "HSE06": 4.4, "DD-PBE0": 3.1, "HISS": 1.1, "HSE06, relaxed": 4.3}, "range_in_decades": 3.7}}}, {"hop": "the vacancy moves", "saddles_on_the_way": 1, "film's_change": {"furthest_move": "O by 2.50 Å", "move_over_0.5_Å": "4 O, 1 Zn and 1 Ga", "bonds_broken": "1 Ga–O and 3 Zn–O", "bonds_made": "3 Ga–O and 1 Zn–O"}, "saddle": {"its_unstable_mode_moves_most": "O", "moving_O's_metals": "Ga at 1.79 Å (4 O), Ga at 1.94 Å (5 O)", "atoms_within_3.5_Å_of_the_moving_O_xyz": "O 0.00 0.00 0.00; Ga 0.82 -1.59 0.05; Ga -1.80 -0.63 0.36; O -0.87 -2.39 0.09; O 2.07 -0.87 -1.36; O -0.96 2.60 -0.08; O -2.00 0.50 1.87; Ga 0.82 -0.35 -2.64; Ga 0.46 2.52 -1.21; O -2.82 0.28 -1.00; O 0.20 1.36 -2.69; O 2.13 2.26 -0.48; Zn 3.23 0.67 -0.58; O 3.24 -0.44 1.00; Ga -2.52 2.11 -0.98; Zn -1.73 2.44 1.69", "imaginary_wavenumber_cm⁻¹": 98}, "end": {"metals_about_the_emptied_site": "GaZn2"}, "end_over_the_start_eV": {"r²SCAN": 0.93, "HSE06": 1.02, "DD-PBE0": 1.06, "HISS": 1.2, "HSE06, relaxed": 1.02}, "barrier_eV": {"r²SCAN": 1.53, "HSE06": 1.66, "DD-PBE0": 1.7, "HISS": 1.83, "HSE06, relaxed": 1.66}, "barrier's_range_across_methods": {"eV": 0.31, "percent_of_their_mean": 18}, "zero-point_change_eV": -0.03, "rates": {"100 °C": {"prefactor_THz": 17.0, "log10_of_the_rate_per_second": {"r²SCAN": -7.4, "HSE06": -9.2, "DD-PBE0": -9.8, "HISS": -11.6, "HSE06, relaxed": -9.2}, "range_in_decades": 4.2}, "250 °C": {"prefactor_THz": 14.0, "log10_of_the_rate_per_second": {"r²SCAN": -1.6, "HSE06": -2.8, "DD-PBE0": -3.2, "HISS": -4.5, "HSE06, relaxed": -2.9}, "range_in_decades": 3.0}, "400 °C": {"prefactor_THz": 13.0, "log10_of_the_rate_per_second": {"r²SCAN": 1.7, "HSE06": 0.7, "DD-PBE0": 0.4, "HISS": -0.6, "HSE06, relaxed": 0.7}, "range_in_decades": 2.3}}}, {"hop": "the vacancy moves", "saddles_on_the_way": 2, "film's_change": {"furthest_move": "O by 1.63 Å", "move_over_0.5_Å": "7 O, 3 Ga and 2 Zn", "bonds_broken": "3 Ga–O and 4 Zn–O", "bonds_made": "4 Ga–O and 2 Zn–O"}, "saddle": {"its_unstable_mode_moves_most": "O", "moving_O's_metals": "Ga at 1.79 Å (4 O), Zn at 1.80 Å (4 O)", "atoms_within_3.5_Å_of_the_moving_O_xyz": "O 0.00 0.00 0.00; Ga 1.71 0.16 -0.50; Zn -1.37 0.09 -1.16; O 1.95 1.61 0.69; O -0.81 -1.69 -2.24; Ga 0.66 2.88 0.51; O -0.38 -1.50 2.65; O 2.85 -1.27 -0.34; O 2.00 0.78 -2.30; Ga -0.20 -3.03 -1.19; O -3.27 -0.17 -0.55; O -0.89 3.15 -0.53; Ga -0.42 -2.93 1.57; O -1.57 -2.96 0.12", "imaginary_wavenumber_cm⁻¹": 107}, "end": {"metals_about_the_emptied_site": "Ga2Zn"}, "end_over_the_start_eV": {"r²SCAN": 0.82, "HSE06": 0.87, "DD-PBE0": 0.98, "HISS": 1.13, "HSE06, relaxed": 0.87}, "barrier_eV": {"r²SCAN": 1.58, "HSE06": 1.66, "DD-PBE0": 1.73, "HISS": 1.86, "HSE06, relaxed": 1.66}, "barrier's_range_across_methods": {"eV": 0.28, "percent_of_their_mean": 16}, "zero-point_change_eV": -0.04, "rates": {"100 °C": {"prefactor_THz": 30.0, "log10_of_the_rate_per_second": {"r²SCAN": -7.9, "HSE06": -8.9, "DD-PBE0": -10.0, "HISS": -11.7, "HSE06, relaxed": -8.9}, "range_in_decades": 3.8}, "250 °C": {"prefactor_THz": 26.0, "log10_of_the_rate_per_second": {"r²SCAN": -1.8, "HSE06": -2.6, "DD-PBE0": -3.3, "HISS": -4.5, "HSE06, relaxed": -2.6}, "range_in_decades": 2.7}, "400 °C": {"prefactor_THz": 25.0, "log10_of_the_rate_per_second": {"r²SCAN": 1.6, "HSE06": 1.0, "DD-PBE0": 0.4, "HISS": -0.5, "HSE06, relaxed": 1.0}, "range_in_decades": 2.1}}}]}, {"charge": "0", "start": {"vacant_O_site_in_the_perfect_film": {"its_metals_(and_how_many_O_each_has)": "Ga at 1.83 Å (4 O), Zn at 1.93 Å (4 O), Ga at 2.10 Å (5 O)", "Bader_charge_e": -1.3, "electron's_potential_energy_over_the_mean_at_O_eV": 0.52}, "trapped_electrons": {"of_the_highest_filled_level": "Ga with 3 O has 25% (and gains 0.74 e), Zn with 3 O has 22% (and gains 0.42 e)", "closest_of_those_metals": "Ga–Zn at 2.49 Å, against 3.08 in the perfect film"}}, "search": "10 relaxations at neighbouring places, 12 NEBs and 17 saddles", "ionising": "It can give electrons to the conduction band. In r²SCAN the lowest such way found has its top 1.27 eV over the start. That is only an upper bound, and has no rate, since the band lies well over its true edge at this k-point. That way is lower than any hop that was found at this charge, so in r²SCAN it would probably ionise first.", "hops": [{"hop": "the vacancy moves", "saddles_on_the_way": 1, "film's_change": {"furthest_move": "O by 2.45 Å", "move_over_0.5_Å": "2 O, 2 Zn and 1 Ga", "bonds_broken": "1 Ga–O and 3 Zn–O", "bonds_made": "2 Ga–O and 2 Zn–O"}, "saddle": {"its_unstable_mode_moves_most": "O", "moving_O's_metals": "Ga at 1.85 Å (4 O), Zn at 1.97 Å (4 O), Ga at 2.31 Å (4 O)", "atoms_within_3.5_Å_of_the_moving_O_xyz": "O 0.00 0.00 0.00; Ga -1.11 0.03 1.48; Zn -0.65 0.15 -1.86; Ga 0.35 -2.28 -0.09; Ga 0.61 2.46 -0.74; O -0.84 -2.30 -1.60; O -2.69 0.94 0.90; O 0.89 -0.54 -2.81; Zn 1.67 -1.52 2.11; O 2.88 -0.91 0.82; O -1.82 -1.55 2.08; O 2.26 1.79 -1.35; O -0.63 0.98 2.98; O -2.57 0.20 -2.13", "imaginary_wavenumber_cm⁻¹": 324}, "end": {"trapped_electrons": {"of_the_highest_filled_level": "Ga with 3 O has 23% (and gains 0.82 e), Zn with 3 O has 14% (and gains 0.30 e)", "closest_of_those_metals": "Ga–Zn at 2.49 Å, against 3.04 in the perfect film"}, "metals_about_the_emptied_site": "Ga2Zn"}, "end_over_the_start_eV": {"r²SCAN": 0.39, "HSE06": 0.41, "DD-PBE0": 0.48, "HISS": 0.55, "HSE06, relaxed": 0.41}, "barrier_eV": {"r²SCAN": 2.03, "HSE06": 2.27, "DD-PBE0": 2.47, "HISS": 2.7, "HSE06, relaxed": 2.28}, "barrier's_range_across_methods": {"eV": 0.67, "percent_of_their_mean": 29}, "zero-point_change_eV": -0.09, "rates": {"100 °C": {"prefactor_THz": 380.0, "log10_of_the_rate_per_second": {"r²SCAN": -12.8, "HSE06": -16.0, "DD-PBE0": -18.8, "HISS": -21.9, "HSE06, relaxed": -16.2}, "range_in_decades": 9.1}, "250 °C": {"prefactor_THz": 270.0, "log10_of_the_rate_per_second": {"r²SCAN": -5.1, "HSE06": -7.4, "DD-PBE0": -9.4, "HISS": -11.6, "HSE06, relaxed": -7.6}, "range_in_decades": 6.5}, "400 °C": {"prefactor_THz": 230.0, "log10_of_the_rate_per_second": {"r²SCAN": -0.8, "HSE06": -2.6, "DD-PBE0": -4.1, "HISS": -5.9, "HSE06, relaxed": -2.7}, "range_in_decades": 5.0}}, "notes": ["At the saddle, in HSE06, DD-PBE0 and HISS, two electrons are unpaired, though the structure was found without spin."]}]}], "note_on_the_runs": "A run of rough relaxations has up to four, with the time of all and the steps of the longest.", "run_times": ["rough r²SCAN relaxations of a search, in our DFT code, 6 runs (167 atoms): 274 to 787 s each on 4 vCPUs (AMD EPYC, Intel Xeon).", "rough r²SCAN bands, with their saddles and descents, in our DFT code, 24 runs (167 atoms): 352 to 2,505 s each on 4 vCPUs (AMD EPYC, Intel Xeon).", "r²SCAN saddle search and single point, in our DFT code, 5 runs (167 atoms): 193 to 1,365 s each on 8 vCPUs (AMD EPYC, Intel Xeon).", "single points in HSE06, DD-PBE0, HISS, with the search for lower states, in our DFT code, 8 runs (167 atoms): 38 to 355 s each on one H100.", "HSE06 saddle search and single point, in our DFT code, 4 runs (167 atoms): 27 to 38 s each on one H100.", "r²SCAN relaxation and single point, in our DFT code, 4 runs (167 atoms): 161 to 629 s each on 8 vCPUs (AMD EPYC, Intel Xeon).", "HSE06 relaxation and single point, in our DFT code, 4 runs (167 atoms): 21 to 29 s each on one H100.", "the whole cell's rough r²SCAN force constants, by finite differences, in our DFT code, 6 runs (167 atoms): 157 to 186 s each on one H100."]}